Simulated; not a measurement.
{"material": "F-43m CdTe(110) on C2/m HgCdO₂(100)", "family": "junctions of semiconductors and insulators", "design": {"substrate": "HgCdO2", "film": "CdTe", "fit": 1}, "method": "One abrupt interface between two stoichiometric slabs in vacuum, at 0 K, with the film strained to the substrate. Indices are on the axes of each space group's standard setting. Each crystal was relaxed beforehand in r²SCAN+rVV10 in VASP. The learned potential PET-MAD ranked its faces and endings, and with D3 chose the arrangement, and but for magnetic metals and some other magnets set the film's thinning and inner displacements and each slab's far face, which DFT holds as they are. r²SCAN+rVV10 in our DFT code (PAW, 480 eV, dipole correction) relaxed up to 6 Å on each side of the interface, and the same atoms of each slab alone, for up to three pairs of endings. The values are those of the pair with the highest work of separation less the cost of its two cuts, which is the potential's less what the bare slabs gain in DFT. Band edges are those of the unstrained bulk crystals in HSE06, plus any spin–orbit shift from r²SCAN in VASP, lined up by the atoms' potentials in each slab's middle, and followed to the interface along any field there.", "check_against_measurements": {"summary": "The valence offsets were compared with published measurements on 103 pairs, whatever face was measured, and the conduction offsets on 40, many of them derived from measured gaps. They were 0.91 and 0.93 eV off (root mean square). Half of the valence offsets were within 0.38 eV, but 19 missed by over 1 eV, and the worst by 3.9 eV. Sorted afterwards, those with a face that is said to be made neutral by a partly filled plane, or with a warning of a field, did no better than predicting no change, and those with a gap of over 6 eV were about 1.2 eV off. The work and the dipole are unchecked. About a fifth of the library was added after this comparison: most of its magnets, ordered alloys and semimetals, every crystal of over 24 atoms, and those with Pr, Nd or a noble gas.", "properties": {"valence offset": {"bar": "missed, with a mean error in a change of 0.92 eV, against a bar of 0.35 and 1.76 for predicting no change", "least_change_taken_as_resolved": "0.95 eV"}, "conduction offset": {"bar": "missed, with a mean error in a change of 0.70 eV, against a bar of 0.35 and 1.42 for predicting no change", "least_change_taken_as_resolved": "0.95 eV"}}}, "known_limit": "Our DFT code often warns that a k-mesh, which is shifted off Γ, lacks the crystal's symmetry. For 107 bulk crystals with that warning, the HSE06 gaps were within 0.1 eV of VASP's. Its effect on the slabs is untested.", "warnings": ["Nothing tests how far the two crystals would react in time, or whether this interface could be grown. Other faces, endings or oxygen contents can give very different values."], "substrate": {"formula": "HgCdO2", "space_group": "C2/m", "lattice_lengths_A": [6.019, 3.463, 6.466], "face": "(100)", "cells_in_the_ending": 1, "outer_planes_before_relaxing": "O, HgCd at 0.7 Å, O at 1.4 Å, O at 2.9 Å", "on_the_relaxed_bare_face": "each element's outermost atom lies at a depth of 0.0 Å for O, 0.5 Å for Hg and 0.6 Å for Cd", "hse06_gap_eV": 1.85, "r2scan_rvv10_gap_without_spin_orbit_coupling_eV": 0.79, "spin_orbit_coupling_included": true, "bare_ionisation_energy_eV": 6.46, "bare_electron_affinity_eV": 4.61}, "film": {"formula": "CdTe", "space_group": "F-43m", "lattice_lengths_A": [6.527, 6.527, 6.527], "face": "(110)", "cells_in_the_ending": 1, "outer_planes_before_relaxing": "CdTe, CdTe at 2.3 Å", "on_the_relaxed_bare_face": "each element's outermost atom lies at a depth of 0.0 Å for Te and 0.8 Å for Cd", "note": "The lattice lengths are the unstrained crystal's, and the bare levels the strained film's.", "hse06_gap_eV": 1.29, "r2scan_rvv10_gap_without_spin_orbit_coupling_eV": 1.17, "spin_orbit_coupling_included": true, "bare_ionisation_energy_eV": 5.43, "bare_electron_affinity_eV": 4.14}, "fit": "3 cells of CdTe(110) on 4 of HgCdO₂(100), with [001] along [001], in 89.6 Å² and 188 atoms; the film is strained by +0.1% and −0.9% in the plane and +0.7% along its normal", "values": {"valence_offset_eV": 1.32, "conduction_offset_eV": 0.76, "work_of_separation_J_per_m2": 0.71, "shortest_distance_across_A": 2.28, "interface_dipole_eV": 0.29, "alignment": "staggered (type II), with the lower conduction edge in HgCdO₂ and the higher valence edge in CdTe"}, "standard_errors": {}, "definitions": {"valence_offset_eV": "The film's valence edge less the substrate's.", "conduction_offset_eV": "The film's conduction edge less the substrate's.", "work_of_separation_J_per_m2": "The energy to part the interface into two relaxed slabs, with the film still strained.", "shortest_distance_across_A": "The shortest distance between an atom of the substrate and one of the film.", "interface_dipole_eV": "How far joining raises the film's levels against the substrate's, from where a common vacuum level puts them."}, "search": ["the learned potential PET-MAD, with D3's dispersion, relaxed 32 placings, and has a work of separation of 0.70 J/m² for this one", "HgCdO₂ ends, before relaxing and in one cell of its face, in O, HgCd at 0.7 Å, O at 1.4 Å, O at 2.9 Å", "CdTe ends, before relaxing and in one cell of its face, in CdTe, CdTe at 2.3 Å"], "other_endings": [], "bonding": "shortest distance across 2.28 Å (Cd–O, the film's atom first); contacts within 1.17 times their covalent radii and 0.7 Å of both atoms' shortest: Cd–O 3.3 per nm² at 2.28–2.46 Å, Cd–Cd 1.1 per nm² at 2.94 Å, Te–Cd 3.3 per nm² at 2.97–3.08 Å", "structure": {"cell_A": [[0.0, 6.466, 0.0], [-13.853, 0.0, 0.0], [0.0, 0.0, 60.48]], "symbols": "O Hg Cd O O Hg Cd O O Hg Cd O O Hg Cd O O Hg Cd O O Hg Cd O O Hg Cd O O Hg Cd O O Hg Cd O O Hg Cd O O Hg Cd O O Hg Cd O O Hg Cd O O Hg Cd O O Hg Cd O O Hg Cd O O Hg Cd O O Hg Cd O O Hg Cd O O Hg Cd O O Hg Cd O O Hg Cd O O Hg Cd O O Hg Cd O O Hg Cd O O Hg Cd O O Hg Cd O O Hg Cd O O Hg Cd O O Hg Cd O O Hg Cd O O Hg Cd O Cd Te Cd Te Cd Te Cd Te Cd Te Cd Te Cd Te Cd Te Cd Te Cd Te Cd Te Cd Te Cd Te Cd Te Cd Te Cd Te Cd Te Cd Te Cd Te Cd Te Cd Te Cd Te Cd Te Cd Te Cd Te Cd Te Cd Te Cd Te Cd Te Cd Te", "substrate_atoms": 128, "positions_from_the_learned_potential_A": [[-8.66, 3.6, 7.91], [-8.66, 5.49, 8.43], [-10.39, 2.37, 8.54], [-8.66, 0.92, 8.98], [-10.39, 2.71, 10.79], [-10.39, 4.57, 11.4], [-8.66, 1.33, 11.32], [-10.39, 6.44, 11.99], [-8.66, 1.89, 13.56], [-8.66, 3.76, 14.25], [-10.39, 0.53, 14.25], [-8.66, 5.63, 14.93], [-10.39, 1.14, 16.47], [-10.39, 3.01, 17.16], [-8.66, 6.24, 17.16], [-10.39, 4.88, 17.85], [-8.66, 0.39, 19.39], [-8.66, 2.26, 20.07], [-10.39, 5.49, 20.07], [-8.66, 4.12, 20.76], [-10.39, 6.1, 22.3], [-10.39, 1.5, 22.99], [-8.66, 4.74, 22.99], [-10.39, 3.37, 23.67], [-8.7, 5.32, 25.23], [-8.67, 0.7, 25.91], [-10.39, 3.94, 25.94], [-8.66, 2.55, 26.58], [-10.33, 4.47, 28.25], [-10.3, 6.32, 29.0], [-8.55, 3.08, 28.77], [-10.29, 1.76, 29.6], [-5.19, 3.6, 7.91], [-5.19, 5.49, 8.43], [-6.93, 2.37, 8.54], [-5.2, 0.92, 8.98], [-6.93, 2.71, 10.79], [-6.93, 4.57, 11.4], [-5.2, 1.33, 11.32], [-6.93, 6.44, 11.99], [-5.19, 1.89, 13.56], [-5.19, 3.76, 14.25], [-6.93, 0.53, 14.25], [-5.19, 5.63, 14.93], [-6.93, 1.14, 16.47], [-6.93, 3.01, 17.16], [-5.19, 6.24, 17.16], [-6.93, 4.88, 17.85], [-5.19, 0.39, 19.39], [-5.19, 2.26, 20.07], [-6.93, 5.49, 20.07], [-5.19, 4.12, 20.76], [-6.93, 6.1, 22.3], [-6.93, 1.5, 22.99], [-5.19, 4.74, 22.99], [-6.93, 3.37, 23.67], [-5.19, 5.29, 25.21], [-5.19, 0.69, 25.79], [-6.96, 3.96, 25.84], [-5.19, 2.56, 26.36], [-6.9, 4.49, 28.06], [-6.82, 6.33, 28.83], [-5.19, 3.09, 28.49], [-6.73, 1.74, 29.53], [-1.73, 3.6, 7.91], [-1.73, 5.49, 8.43], [-3.46, 2.37, 8.54], [-1.73, 0.92, 8.98], [-3.46, 2.71, 10.79], [-3.46, 4.57, 11.4], [-1.73, 1.33, 11.32], [-3.46, 6.44, 11.99], [-1.73, 1.89, 13.56], [-1.73, 3.76, 14.25], [-3.46, 0.53, 14.25], [-1.73, 5.63, 14.93], [-3.46, 1.14, 16.47], [-3.46, 3.01, 17.16], [-1.73, 6.24, 17.16], [-3.46, 4.88, 17.85], [-1.73, 0.39, 19.39], [-1.73, 2.26, 20.07], [-3.46, 5.49, 20.07], [-1.73, 4.12, 20.76], [-3.46, 6.1, 22.3], [-3.46, 1.5, 22.99], [-1.73, 4.74, 22.99], [-3.46, 3.37, 23.67], [-1.68, 5.32, 25.23], [-1.71, 0.7, 25.91], [-3.42, 3.96, 25.84], [-1.73, 2.55, 26.58], [-3.47, 4.49, 28.06], [-3.56, 6.33, 28.84], [-1.82, 3.08, 28.78], [-3.65, 1.74, 29.53], [-12.12, 3.6, 7.91], [-12.12, 5.49, 8.43], [-0.0, 2.37, 8.54], [-12.12, 0.92, 8.98], [-13.85, 2.71, 10.79], [-13.85, 4.57, 11.4], [-12.12, 1.33, 11.32], [-0.0, 6.44, 11.99], [-12.12, 1.89, 13.56], [-12.12, 3.76, 14.25], [0.0, 0.53, 14.25], [-12.12, 5.63, 14.93], [0.0, 1.14, 16.47], [0.0, 3.01, 17.16], [-12.12, 6.24, 17.16], [0.0, 4.88, 17.85], [-12.12, 0.39, 19.39], [-12.12, 2.26, 20.07], [0.0, 5.49, 20.07], [-12.12, 4.12, 20.76], [0.0, 6.1, 22.3], [0.0, 1.5, 22.99], [-12.12, 4.74, 22.99], [0.0, 3.37, 23.67], [-12.12, 5.3, 25.27], [-12.12, 0.68, 25.95], [-13.85, 3.94, 25.94], [-12.12, 2.54, 26.62], [-0.04, 4.47, 28.25], [-0.07, 6.32, 29.0], [-12.11, 3.07, 28.81], [-0.08, 1.76, 29.6], [-2.85, 6.16, 51.76], [-0.54, 1.0, 52.57], [-0.54, 2.39, 50.13], [-2.85, 4.03, 50.0], [-2.85, 5.69, 47.73], [-0.54, 0.85, 47.73], [-0.54, 2.46, 45.41], [-2.85, 4.09, 45.41], [-2.85, 5.69, 43.08], [-0.54, 0.85, 43.08], [-0.54, 2.46, 40.76], [-2.85, 4.09, 40.76], [-2.85, 5.69, 38.44], [-0.54, 0.85, 38.44], [-0.54, 2.46, 36.11], [-2.85, 4.09, 36.11], [-2.88, 5.68, 33.77], [-0.58, 0.86, 33.81], [-0.47, 2.64, 31.66], [-2.88, 4.14, 31.46], [-7.47, 6.16, 51.76], [-5.16, 1.0, 52.57], [-5.16, 2.39, 50.13], [-7.47, 4.03, 50.0], [-7.46, 5.69, 47.73], [-5.16, 0.85, 47.73], [-5.16, 2.46, 45.41], [-7.46, 4.09, 45.41], [-7.46, 5.69, 43.08], [-5.16, 0.85, 43.08], [-5.16, 2.46, 40.76], [-7.46, 4.09, 40.76], [-7.46, 5.69, 38.44], [-5.16, 0.85, 38.44], [-5.16, 2.46, 36.11], [-7.46, 4.09, 36.11], [-7.45, 5.68, 33.76], [-5.16, 0.86, 33.75], [-5.18, 2.28, 31.32], [-7.46, 4.14, 31.46], [-12.09, 6.16, 51.76], [-9.78, 1.0, 52.57], [-9.77, 2.39, 50.13], [-12.09, 4.03, 50.0], [-12.08, 5.69, 47.73], [-9.77, 0.85, 47.73], [-9.77, 2.46, 45.41], [-12.08, 4.09, 45.41], [-12.08, 5.69, 43.08], [-9.77, 0.85, 43.08], [-9.77, 2.46, 40.76], [-12.08, 4.09, 40.76], [-12.08, 5.69, 38.44], [-9.77, 0.85, 38.44], [-9.77, 2.46, 36.11], [-12.08, 4.09, 36.11], [-12.09, 5.8, 33.89], [-9.75, 0.86, 33.81], [-9.87, 2.63, 31.66], [-12.1, 4.35, 31.5]], "relaxed_positions_A": [[-8.66, 3.6, 7.91], [-8.66, 5.49, 8.43], [-10.39, 2.37, 8.54], [-8.66, 0.92, 8.98], [-10.39, 2.71, 10.79], [-10.39, 4.57, 11.4], [-8.66, 1.33, 11.32], [-10.39, 6.44, 11.99], [-8.66, 1.89, 13.56], [-8.66, 3.76, 14.25], [-10.39, 0.53, 14.25], [-8.66, 5.63, 14.93], [-10.39, 1.14, 16.47], [-10.39, 3.01, 17.16], [-8.66, 6.24, 17.16], [-10.39, 4.88, 17.85], [-8.66, 0.39, 19.39], [-8.66, 2.26, 20.07], [-10.39, 5.49, 20.07], [-8.66, 4.12, 20.76], [-10.39, 6.1, 22.3], [-10.39, 1.5, 22.99], [-8.66, 4.74, 22.99], [-10.39, 3.37, 23.67], [-8.7, 5.32, 25.21], [-8.68, 0.7, 25.91], [-10.39, 3.95, 25.95], [-8.66, 2.55, 26.57], [-10.33, 4.48, 28.22], [-10.3, 6.33, 28.98], [-8.55, 3.09, 28.77], [-10.29, 1.78, 29.59], [-5.19, 3.6, 7.91], [-5.19, 5.49, 8.43], [-6.93, 2.37, 8.54], [-5.2, 0.92, 8.98], [-6.93, 2.71, 10.79], [-6.93, 4.57, 11.4], [-5.2, 1.33, 11.32], [-6.93, 6.44, 11.99], [-5.19, 1.89, 13.56], [-5.19, 3.76, 14.25], [-6.93, 0.53, 14.25], [-5.19, 5.63, 14.93], [-6.93, 1.14, 16.47], [-6.93, 3.01, 17.16], [-5.19, 6.24, 17.16], [-6.93, 4.88, 17.85], [-5.19, 0.39, 19.39], [-5.19, 2.26, 20.07], [-6.93, 5.49, 20.07], [-5.19, 4.12, 20.76], [-6.93, 6.1, 22.3], [-6.93, 1.5, 22.99], [-5.19, 4.74, 22.99], [-6.93, 3.37, 23.67], [-5.19, 5.29, 25.19], [-5.19, 0.68, 25.8], [-6.96, 3.96, 25.84], [-5.19, 2.56, 26.37], [-6.9, 4.5, 28.03], [-6.82, 6.35, 28.82], [-5.19, 3.11, 28.51], [-6.74, 1.75, 29.51], [-1.73, 3.6, 7.91], [-1.73, 5.49, 8.43], [-3.46, 2.37, 8.54], [-1.73, 0.92, 8.98], [-3.46, 2.71, 10.79], [-3.46, 4.57, 11.4], [-1.73, 1.33, 11.32], [-3.46, 6.44, 11.99], [-1.73, 1.89, 13.56], [-1.73, 3.76, 14.25], [-3.46, 0.53, 14.25], [-1.73, 5.63, 14.93], [-3.46, 1.14, 16.47], [-3.46, 3.01, 17.16], [-1.73, 6.24, 17.16], [-3.46, 4.88, 17.85], [-1.73, 0.39, 19.39], [-1.73, 2.26, 20.07], [-3.46, 5.49, 20.07], [-1.73, 4.12, 20.76], [-3.46, 6.1, 22.3], [-3.46, 1.5, 22.99], [-1.73, 4.74, 22.99], [-3.46, 3.37, 23.67], [-1.69, 5.32, 25.21], [-1.71, 0.7, 25.91], [-3.43, 3.96, 25.84], [-1.72, 2.55, 26.58], [-3.48, 4.5, 28.04], [-3.56, 6.34, 28.82], [-1.83, 3.09, 28.77], [-3.64, 1.75, 29.51], [-12.12, 3.6, 7.91], [-12.12, 5.49, 8.43], [-0.0, 2.37, 8.54], [-12.12, 0.92, 8.98], [-13.85, 2.71, 10.79], [-13.85, 4.57, 11.4], [-12.12, 1.33, 11.32], [-0.0, 6.44, 11.99], [-12.12, 1.89, 13.56], [-12.12, 3.76, 14.25], [0.0, 0.53, 14.25], [-12.12, 5.63, 14.93], [0.0, 1.14, 16.47], [0.0, 3.01, 17.16], [-12.12, 6.24, 17.16], [0.0, 4.88, 17.85], [-12.12, 0.39, 19.39], [-12.12, 2.26, 20.07], [0.0, 5.49, 20.07], [-12.12, 4.12, 20.76], [0.0, 6.1, 22.3], [0.0, 1.5, 22.99], [-12.12, 4.74, 22.99], [0.0, 3.37, 23.67], [-12.12, 5.3, 25.26], [-12.12, 0.69, 25.95], [-13.85, 3.95, 25.95], [-12.12, 2.55, 26.62], [-0.05, 4.48, 28.22], [-0.07, 6.33, 28.98], [-12.11, 3.08, 28.81], [-0.08, 1.78, 29.58], [-2.86, 6.17, 51.78], [-0.55, 1.01, 52.58], [-0.55, 2.4, 50.15], [-2.86, 4.04, 50.01], [-2.86, 5.7, 47.74], [-0.55, 0.86, 47.74], [-0.55, 2.47, 45.42], [-2.86, 4.09, 45.42], [-2.86, 5.7, 43.1], [-0.55, 0.86, 43.1], [-0.55, 2.47, 40.77], [-2.86, 4.09, 40.77], [-2.86, 5.7, 38.45], [-0.55, 0.86, 38.45], [-0.55, 2.47, 36.13], [-2.86, 4.09, 36.13], [-2.88, 5.69, 33.8], [-0.58, 0.87, 33.81], [-0.47, 2.64, 31.67], [-2.87, 4.19, 31.45], [-7.48, 6.17, 51.78], [-5.17, 1.01, 52.58], [-5.17, 2.4, 50.15], [-7.48, 4.04, 50.01], [-7.48, 5.7, 47.74], [-5.17, 0.86, 47.74], [-5.17, 2.47, 45.42], [-7.48, 4.09, 45.42], [-7.48, 5.7, 43.1], [-5.17, 0.86, 43.1], [-5.17, 2.47, 40.77], [-7.48, 4.09, 40.77], [-7.48, 5.7, 38.45], [-5.17, 0.86, 38.45], [-5.17, 2.47, 36.13], [-7.48, 4.09, 36.13], [-7.45, 5.69, 33.8], [-5.17, 0.87, 33.75], [-5.17, 2.33, 31.34], [-7.48, 4.18, 31.45], [-12.1, 6.17, 51.78], [-9.79, 1.01, 52.58], [-9.79, 2.4, 50.15], [-12.1, 4.04, 50.01], [-12.09, 5.7, 47.74], [-9.78, 0.86, 47.74], [-9.78, 2.47, 45.42], [-12.09, 4.09, 45.42], [-12.09, 5.7, 43.1], [-9.78, 0.86, 43.1], [-9.78, 2.47, 40.77], [-12.09, 4.09, 40.77], [-12.09, 5.7, 38.45], [-9.78, 0.86, 38.45], [-9.78, 2.47, 36.13], [-12.09, 4.09, 36.13], [-12.09, 5.8, 33.92], [-9.76, 0.87, 33.81], [-9.88, 2.64, 31.67], [-12.1, 4.39, 31.48]], "largest_force_eV_per_A": 0.047}, "run_times": ["structure search with the learned potential PET-MAD and D3 (188 atoms): 226 s on 16 vCPUs (AMD EPYC).", "r²SCAN+rVV10 potentials and edges of a bulk crystal in our DFT code, 2 runs (2 to 4 atoms): 4 s each on 16 vCPUs (AMD EPYC).", "HSE06 band edges of a bulk crystal in our DFT code, 2 runs (2 to 4 atoms): 6 to 9 s each on 16 vCPUs (AMD EPYC).", "r²SCAN+rVV10 relaxation of a slab in our DFT code, 3 runs (60 to 188 atoms): 51 to 671 s each on 16 vCPUs (AMD EPYC, Intel Xeon).", "r²SCAN+rVV10 single point of a slab in our DFT code, 3 runs (60 to 188 atoms): 102 to 352 s each on 16 vCPUs (AMD EPYC, Intel Xeon)."]}